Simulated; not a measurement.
{"subject": "Diffusion of Mg along the Σ11 (113)[1-10] symmetric tilt boundary of Cu (fcc)", "series": ["Solutes and the host's own atoms diffusing along the Σ11 (113)[1-10] symmetric tilt boundary of Cu (fcc), in which the moving element changes", "Diffusion of Mg along grain boundaries of Cu (fcc), in which the boundary changes", "Diffusion of Mg along the Σ11 (113)[1-10] symmetric tilt boundary of metals, in which the host changes"], "method": "Plane-wave PAW r²SCAN, at a cutoff of 450 eV, with no spin–orbit coupling, zero-point energy, tunnelling or entropy. The periodic cell has 176 sites and one defect, 9.8 Å from its images. Its size is fixed, as are the atoms at its second boundary, 12.0 Å away. The perfect crystal's cell has 108 sites, and meshes that are about as dense. A learned potential proposed the defect's forms and the hops between them, some of several atoms at once, within about 4.5 Å of the boundary. An optimiser of ours then relaxed on r²SCAN's forces the forms that might be lowest, and the forms and saddles of the lowest routes, aiming at 0.03 eV/Å, on 4 k-points and with a Gaussian smearing of 0.25 eV. Those runs had no spin. It passed by those of the host's hops that the potential, corrected by the case's DFT results, put about 0.3 eV or more under their route's top. Hops in which atoms pass from site to site in a ring round the cell were left out. Each relaxed hop was traced from end to end, in steps that move no atom by more than about 1 Å, so a short one may have no points but its ends and its top. No frequencies were calculated. Each energy is a single point on 30 k-points, with a search for lower electronic states, extrapolated from a smearing of 0.15 eV. There the program solves a few k-points and interpolates to the rest, and the search's trials take a coarser mesh. The other methods are such single points on r²SCAN's deciding structures, on 30 k-points, scaled to their own volume of Cu: PBEsol (360 eV, lengths × 0.9964) and RPBE (360 eV, lengths × 1.0269). Lengths, charges and moments are r²SCAN's. A route is a chain of hops that carries Mg on without end, at least partly along the named direction, and its migration barrier is its highest point over that defect's lowest form. A guest and its vacancy or extra atom travel together, within about half the cell's width, so routes on which they part are left out. Each activation energy counts from the lowest state in its own cell, so where the boundary binds the mover it can have a higher one than the crystal and still carry more. An activation energy adds the cost of forming that defect from the lowest state of Mg in the same cell, with the host's atoms taken from or given to the perfect crystal.", "known_errors": "In random cases without a gap, a second search, twice as hard and on another potential, changed the easiest direction's value by 0.03 eV on average (2% of the mean value), and by over 0.1 eV in 4 of 32, and the other direction's by 0.02 eV on average (1% of the mean value), and by over 0.1 eV in 3 of 32. In tests, mostly of metals' grain boundaries, a new search in a cell of about twice the area changed the easiest direction's value by 0.15 eV on average (8% of the mean value), and by over 0.1 eV in 7 of 12, and the other direction's by 0.13 eV on average (6% of the mean value), and by over 0.1 eV in 3 of 11. One ordered boundary or interface at 0 K isn't a real one, which is more disordered and has many routes.", "lab_check": "This sort missed its lab check, of activation energies in metals. Differences between guests in one metal were off by 0.41 eV, or 148% of their measured size. Differences between metals' self-diffusion were off by 0.50 eV, or 54% of their measured size. Most guests' measurements are of the triple product, which includes segregation, and were compared with the route's top over the guest in the perfect crystal. The median of three of our higher-energy boundaries stood for a polycrystal. Each was taken in its easiest direction, though a real polycrystal needs the harder ones too.", "clean_boundary": {"method": "r²SCAN", "crystal": "fcc", "sigma": 11, "disorientation_deg": 50.48, "energy_J_m2": 0.348, "excess_volume_A": 0.14, "work_of_separation_J_m2": 3.36, "roomiest_hole_radius_A": 1.92, "roomiest_hole_radius_in_the_bulk_A": 1.79, "repeat_in_coincidence_cells": 1, "found_by": "A search of 2,376 trials on interatomic potentials, ranked by the learned PET-MAD, varied the grains' slide, the boundary's number of atoms and its repeat, at the crystal's composition. r²SCAN relaxed the lowest candidates, and this is the lowest of those that ended soundly, or the simplest that ties with it."}, "in_the_perfect_crystal": [{"defect": "Mg on a site", "searched": {"PET-MAD": {"starts": 5, "forms": 1}, "r²SCAN": {"forms": 1}}, "forms": [{"form": "A", "Mg": {"neighbours_A": {"Cu": [2.58, 2.58, 2.58, 2.58, 2.58, 2.58, 2.58, 2.58, 2.58, 2.58, 2.58, 2.58]}, "next_atom_beyond_those_A": 3.57, "Voronoi_volume_A3": 12.2, "from_the_nearest_Cu_site_A": 0.0, "Bader_charge_e": 1.59}, "over_the_lowest_form_eV": {"r²SCAN": 0.0}}], "lowest_form_over_the_lowest_state_of_Mg_here_eV": {"r²SCAN": 0.0, "PBEsol": 0.0, "RPBE": 0.0}}, {"defect": "Mg in place of Cu, with one Cu vacancy", "searched": {"PET-MAD": {"starts": 20, "forms": 6, "paths": 9}, "r²SCAN": {"forms": 2, "paths": 2, "further_tops_looked_at": 1}}, "forms": [{"form": "A", "Mg": {"neighbours_A": {"Cu": [2.53, 2.53, 2.53, 2.53, 2.57, 2.57, 2.66, 2.66, 2.66, 2.66, 2.74]}, "next_atom_beyond_those_A": 3.36, "Voronoi_volume_A3": 13.7, "from_the_nearest_Cu_site_A": 0.22, "Bader_charge_e": 1.58}, "emptiest_Cu_site_before_it_was_emptied": {"neighbours_A": {"Cu": [2.53, 2.53, 2.53, 2.53, 2.53, 2.53, 2.53, 2.53, 2.53, 2.53, 2.53, 2.53]}, "next_atom_beyond_those_A": 3.58, "Voronoi_volume_A3": 11.4}, "nearest_atom_to_that_site_now_A": 2.31, "Mg_to_that_A": 2.31, "over_the_lowest_form_eV": {"r²SCAN": 0.0}}, {"form": "B", "Mg": {"neighbours_A": {"Cu": [2.57, 2.58, 2.58, 2.58, 2.58, 2.58, 2.58, 2.59, 2.59, 2.59, 2.59, 2.59]}, "next_atom_beyond_those_A": 3.55, "Voronoi_volume_A3": 12.2, "from_the_nearest_Cu_site_A": 0.02, "Bader_charge_e": 1.59}, "emptiest_Cu_site_before_it_was_emptied": {"neighbours_A": {"Cu": [2.53, 2.53, 2.53, 2.53, 2.53, 2.53, 2.53, 2.53, 2.53, 2.53, 2.53, 2.53]}, "next_atom_beyond_those_A": 3.58, "Voronoi_volume_A3": 11.4}, "nearest_atom_to_that_site_now_A": 2.46, "Mg_to_that_A": 4.36, "over_the_lowest_form_eV": {"r²SCAN": 0.14}}], "lowest_form_over_the_lowest_state_of_Mg_here_eV": {"r²SCAN": 1.02, "PBEsol": 1.09, "RPBE": 0.89}, "main_hops": [{"hop": 1, "between_forms": ["A", "A"], "atoms_that_move_A": [["Mg", 2.08]], "Mg_at_the_top": {"neighbours_A": {"Cu": [2.42, 2.42, 2.42, 2.42, 2.77, 2.77, 2.77, 2.77]}, "next_atom_beyond_those_A": 3.29, "Voronoi_volume_A3": 15.1, "Bader_charge_e": 1.58}, "top_over_its_two_ends_eV": {"r²SCAN": [0.35, 0.35]}, "top_over_the_lowest_form_eV": {"r²SCAN": 0.35}}, {"hop": 2, "between_forms": ["A", "B"], "atoms_that_move_A": [["Cu", 2.44]], "Cu_at_the_top": {"neighbours_A": {"Cu": [2.33, 2.34, 2.34, 2.34]}, "next_atom_beyond_those_A": 2.7, "Voronoi_volume_A3": 14.4, "Bader_charge_e": 0.04}, "top_over_its_two_ends_eV": {"r²SCAN": [0.77, 0.63]}, "top_over_the_lowest_form_eV": {"r²SCAN": 0.77}}], "lowest_route_in_any_direction": {"hops_in_a_repeat": 7, "repeat_A": 2.53, "highest_hop": 2, "migration_barrier_eV": {"r²SCAN": 0.77, "PBEsol": 0.79, "RPBE": 0.66}}}, {"defect": "Mg as an interstitial, or on a site beside an interstitial Cu atom", "not_calculated": "The learned potential put this defect's forms, and any routes that it found, over 1 eV above another's."}], "at_the_boundary": [{"defect": "Mg on a site", "searched": {"PET-MAD": {"starts": 21, "forms": 5}, "r²SCAN": {"forms": 3}}, "forms": [{"form": "A", "Mg": {"height_A": 0.0, "neighbours_A": {"Cu": [2.59, 2.59, 2.6, 2.6, 2.61, 2.62, 2.62, 2.62, 2.67, 2.67, 2.67, 2.67]}, "next_atom_beyond_those_A": 3.54, "Voronoi_volume_A3": 13.0, "from_the_nearest_Cu_site_A": 0.07, "Bader_charge_e": 1.59}, "over_the_lowest_form_eV": {"r²SCAN": 0.0}}], "lowest_form_over_the_lowest_state_of_Mg_here_eV": {"r²SCAN": 0.0, "PBEsol": 0.0, "RPBE": 0.0}}, {"defect": "Mg in place of Cu, with one Cu vacancy", "searched": {"PET-MAD": {"starts": 142, "forms": 116, "paths": 284}, "r²SCAN": {"forms": 15, "paths": 13, "further_tops_looked_at": 11}}, "forms": [{"form": "A", "Mg": {"height_A": 0.0, "neighbours_A": {"Cu": [2.46, 2.58, 2.59, 2.8, 2.8, 2.8, 2.8, 3.04, 3.04, 3.04, 3.05]}, "next_atom_beyond_those_A": 3.18, "Voronoi_volume_A3": 16.1, "from_the_nearest_Cu_site_A": 1.2, "Bader_charge_e": 1.6}, "emptiest_Cu_site_before_it_was_emptied": {"height_A": 1.19, "neighbours_A": {"Cu": [2.39, 2.49, 2.51, 2.51, 2.51, 2.51, 2.53, 2.53, 2.57, 2.59, 2.59]}, "next_atom_beyond_those_A": 3.48, "Voronoi_volume_A3": 11.8}, "nearest_atom_to_that_site_now_A": 1.2, "Mg_to_that_A": 1.2, "over_the_lowest_form_eV": {"r²SCAN": 0.0}}, {"form": "B", "Mg": {"height_A": 1.11, "neighbours_A": {"Cu": [2.45, 2.5, 2.51, 2.56, 2.6, 2.62, 2.76, 2.77, 2.81, 2.91, 2.99]}, "next_atom_beyond_those_A": 3.2, "Voronoi_volume_A3": 14.4, "from_the_nearest_Cu_site_A": 0.45, "Bader_charge_e": 1.58}, "emptiest_Cu_site_before_it_was_emptied": {"height_A": 1.19, "neighbours_A": {"Cu": [2.39, 2.49, 2.51, 2.51, 2.51, 2.51, 2.53, 2.53, 2.57, 2.59, 2.59]}, "next_atom_beyond_those_A": 3.48, "Voronoi_volume_A3": 11.8}, "nearest_atom_to_that_site_now_A": 2.09, "Mg_to_that_A": 2.09, "over_the_lowest_form_eV": {"r²SCAN": 0.46}}, {"form": "C", "Mg": {"height_A": 0.06, "neighbours_A": {"Cu": [2.57, 2.58, 2.6, 2.62, 2.62, 2.63, 2.64, 2.64, 2.66, 2.67, 2.67]}, "next_atom_beyond_those_A": 3.52, "Voronoi_volume_A3": 13.9, "from_the_nearest_Cu_site_A": 0.1, "Bader_charge_e": 1.57}, "emptiest_Cu_site_before_it_was_emptied": {"height_A": 1.19, "neighbours_A": {"Cu": [2.39, 2.49, 2.51, 2.51, 2.51, 2.51, 2.53, 2.53, 2.57, 2.59, 2.59]}, "next_atom_beyond_those_A": 3.48, "Voronoi_volume_A3": 11.8}, "nearest_atom_to_that_site_now_A": 2.29, "Mg_to_that_A": 2.5, "over_the_lowest_form_eV": {"r²SCAN": 0.54}}, {"form": "D", "Mg": {"height_A": 0.18, "neighbours_A": {"Cu": [2.55, 2.56, 2.59, 2.6, 2.62, 2.66, 2.69, 2.69, 2.72, 2.76, 2.79]}, "next_atom_beyond_those_A": 3.22, "Voronoi_volume_A3": 14.5, "from_the_nearest_Cu_site_A": 0.26, "Bader_charge_e": 1.58}, "emptiest_Cu_site_before_it_was_emptied": {"height_A": 2.2, "neighbours_A": {"Cu": [2.49, 2.51, 2.51, 2.53, 2.53, 2.54, 2.54, 2.54, 2.54, 2.55, 2.57, 2.57]}, "next_atom_beyond_those_A": 3.55, "Voronoi_volume_A3": 11.5}, "nearest_atom_to_that_site_now_A": 2.32, "Mg_to_that_A": 2.32, "over_the_lowest_form_eV": {"r²SCAN": 0.62}}, {"form": "E", "Mg": {"height_A": 0.01, "neighbours_A": {"Cu": [2.59, 2.6, 2.6, 2.6, 2.61, 2.62, 2.62, 2.62, 2.67, 2.67, 2.68, 2.68]}, "next_atom_beyond_those_A": 3.53, "Voronoi_volume_A3": 13.0, "from_the_nearest_Cu_site_A": 0.07, "Bader_charge_e": 1.59}, "emptiest_Cu_site_before_it_was_emptied": {"height_A": 2.2, "neighbours_A": {"Cu": [2.49, 2.51, 2.51, 2.53, 2.53, 2.54, 2.54, 2.54, 2.54, 2.55, 2.57, 2.57]}, "next_atom_beyond_those_A": 3.55, "Voronoi_volume_A3": 11.5}, "nearest_atom_to_that_site_now_A": 2.41, "Mg_to_that_A": 4.36, "over_the_lowest_form_eV": {"r²SCAN": 0.75}}, {"form": "F", "Mg": {"height_A": 1.12, "neighbours_A": {"Cu": [2.44, 2.57, 2.58, 2.58, 2.58, 2.58, 2.6, 2.61, 2.62, 2.63, 2.67]}, "next_atom_beyond_those_A": 3.32, "Voronoi_volume_A3": 12.7, "from_the_nearest_Cu_site_A": 0.09, "Bader_charge_e": 1.58}, "emptiest_Cu_site_before_it_was_emptied": {"height_A": 1.19, "neighbours_A": {"Cu": [2.39, 2.49, 2.51, 2.51, 2.51, 2.51, 2.53, 2.53, 2.57, 2.59, 2.59]}, "next_atom_beyond_those_A": 3.48, "Voronoi_volume_A3": 11.8}, "nearest_atom_to_that_site_now_A": 2.21, "Mg_to_that_A": 3.46, "over_the_lowest_form_eV": {"r²SCAN": 0.76}}, {"form": "G", "Mg": {"height_A": 1.01, "neighbours_A": {"Cu": [2.43, 2.54, 2.54, 2.56, 2.63, 2.66, 2.71, 2.72, 2.76, 2.83, 2.95]}, "next_atom_beyond_those_A": 3.24, "Voronoi_volume_A3": 14.5, "from_the_nearest_Cu_site_A": 0.41, "Bader_charge_e": 1.57}, "emptiest_Cu_site_before_it_was_emptied": {"height_A": 0.0, "neighbours_A": {"Cu": [2.53, 2.53, 2.57, 2.57, 2.57, 2.57, 2.57, 2.57, 2.59, 2.59, 2.59, 2.59]}, "next_atom_beyond_those_A": 3.6, "Voronoi_volume_A3": 12.1}, "nearest_atom_to_that_site_now_A": 2.23, "Mg_to_that_A": 2.23, "over_the_lowest_form_eV": {"r²SCAN": 0.81}}], "lowest_form_over_the_lowest_state_of_Mg_here_eV": {"r²SCAN": 0.44, "PBEsol": 0.47, "RPBE": 0.38}, "main_hops": [{"hop": 1, "between_forms": ["A", "F"], "atoms_that_move_A": [["Cu", 2.43], ["Mg", 1.13]], "Mg_at_the_top": {"height_A": 1.05, "neighbours_A": {"Cu": [2.44, 2.54, 2.56, 2.58, 2.59, 2.62, 2.62, 2.65, 2.65, 2.67, 2.73]}, "next_atom_beyond_those_A": 3.08, "Voronoi_volume_A3": 12.9, "Bader_charge_e": 1.58}, "top_over_its_two_ends_eV": {"r²SCAN": [0.9, 0.14]}, "top_over_the_lowest_form_eV": {"r²SCAN": 0.9}}, {"hop": 2, "between_forms": ["F", "B"], "atoms_that_move_A": [["Cu", 2.06]], "Cu_at_the_top": {"height_A": 0.18, "neighbours_A": {"Cu": [2.37, 2.44, 2.53, 2.55, 2.75, 2.88, 2.92, 2.98], "Mg": [2.76]}, "next_atom_beyond_those_A": 3.07, "Voronoi_volume_A3": 15.3, "Bader_charge_e": 0.02}, "top_over_its_two_ends_eV": {"r²SCAN": [0.18, 0.48]}, "top_over_the_lowest_form_eV": {"r²SCAN": 0.94}}, {"hop": 3, "between_forms": ["C", "G"], "atoms_that_move_A": [["Mg", 2.14]], "Mg_at_the_top": {"height_A": 0.65, "neighbours_A": {"Cu": [2.43, 2.43, 2.47, 2.58, 2.59, 2.7, 2.72]}, "next_atom_beyond_those_A": 3.1, "Voronoi_volume_A3": 15.6, "Bader_charge_e": 1.57}, "top_over_its_two_ends_eV": {"r²SCAN": [0.47, 0.2]}, "top_over_the_lowest_form_eV": {"r²SCAN": 1.01}}, {"hop": 4, "between_forms": ["D", "one that isn't listed"], "atoms_that_move_A": [["Cu", 2.31]], "Cu_at_the_top": {"height_A": 1.73, "neighbours_A": {"Cu": [2.32, 2.34, 2.38, 2.41, 2.68, 2.78, 2.89], "Mg": [2.68]}, "next_atom_beyond_those_A": 3.24, "Voronoi_volume_A3": 14.5, "Bader_charge_e": -0.05}, "top_over_the_lowest_form_eV": {"r²SCAN": 1.21}}, {"hop": 5, "between_forms": ["B", "one that isn't listed"], "atoms_that_move_A": [["Cu", 2.54]], "Cu_at_the_top": {"height_A": 0.71, "neighbours_A": {"Cu": [2.35, 2.35, 2.36, 2.51, 2.54, 2.6, 2.6]}, "next_atom_beyond_those_A": 2.89, "Voronoi_volume_A3": 14.3, "Bader_charge_e": -0.03}, "top_over_the_lowest_form_eV": {"r²SCAN": 1.22}}, {"hop": 6, "between_forms": ["one that isn't listed", "one that isn't listed"], "atoms_that_move_A": [["Cu", 2.3]], "Cu_at_the_top": {"height_A": 1.61, "neighbours_A": {"Cu": [2.36, 2.37, 2.37, 2.38, 2.67, 2.68, 2.68, 2.73, 2.78]}, "next_atom_beyond_those_A": 3.19, "Voronoi_volume_A3": 14.0, "Bader_charge_e": 0.06}, "top_over_the_lowest_form_eV": {"r²SCAN": 1.25}}, {"hop": 7, "between_forms": ["D", "E"], "atoms_that_move_A": [["Cu", 2.39]], "Cu_at_the_top": {"height_A": 2.17, "neighbours_A": {"Cu": [2.34, 2.35, 2.36, 2.37]}, "next_atom_beyond_those_A": 2.65, "Voronoi_volume_A3": 14.3, "Bader_charge_e": -0.0}, "top_over_its_two_ends_eV": {"r²SCAN": [0.66, 0.53]}, "top_over_the_lowest_form_eV": {"r²SCAN": 1.28}}], "lowest_route_along_[1-10]": {"hops_in_a_repeat": 5, "repeat_A": {"[1-10]": 2.53, "[33-2]": 0.0}, "highest_hop": 2, "migration_barrier_eV": {"r²SCAN": 0.94, "PBEsol": 0.98, "RPBE": 0.79}}, "lowest_route_along_[33-2]": {"hops_in_a_repeat": 13, "repeat_A": {"[1-10]": 1.26, "[33-2]": 4.19}, "highest_hop": 7, "migration_barrier_eV": {"r²SCAN": 1.28, "PBEsol": 1.34, "RPBE": 1.09}}}, {"defect": "Mg as an interstitial, or on a site beside an interstitial Cu atom", "not_calculated": "The learned potential put this defect's forms, and any routes that it found, over 1 eV above another's."}], "result": {"in the perfect crystal": {"carried_in_r²SCAN_by": "Mg in place of Cu, with one Cu vacancy", "activation_energy_eV": {"r²SCAN": 1.79, "PBEsol": 1.88, "RPBE": 1.54}}, "along [1-10]": {"carried_in_r²SCAN_by": "Mg in place of Cu, with one Cu vacancy", "activation_energy_eV": {"r²SCAN": 1.38, "PBEsol": 1.45, "RPBE": 1.17}}, "along [33-2]": {"carried_in_r²SCAN_by": "Mg in place of Cu, with one Cu vacancy", "activation_energy_eV": {"r²SCAN": 1.71, "PBEsol": 1.81, "RPBE": 1.47}}, "segregation_energy_eV_negative_if_bound": {"r²SCAN": -0.24, "PBEsol": -0.26, "RPBE": -0.2}, "easiest_top_over_the_lowest_state_in_the_perfect_crystal_eV": {"r²SCAN": 1.14, "PBEsol": 1.19, "RPBE": 0.97}, "easiest_direction_less_the_perfect_crystal_eV": {"r²SCAN": -0.41, "PBEsol": -0.43, "RPBE": -0.37}, "agreement": "The methods agree on the sign. In r²SCAN, PBEsol and RPBE the activation energy is lower along the boundary. They span 0.06 eV, or 14% of the largest.", "with_the_segregation_energy_counted": {"about": "That difference plus the segregation energy is the change in the activation energy of the flux of Mg, while it's dilute and in equilibrium with the perfect crystal. A strongly bound one soon fills its sites, and then gains less.", "easiest_direction_less_the_perfect_crystal_eV": {"r²SCAN": -0.65, "PBEsol": -0.68, "RPBE": -0.58}, "agreement": "The methods agree on the sign. In r²SCAN, PBEsol and RPBE that flux has a lower activation energy along the boundary. They span 0.10 eV, or 15% of the largest."}, "log10_rates": {"about": "The common logarithm of (kT/h) exp(−E/kT), per second, with that activation energy as E. The prefactor is assumed, and entropies and correlation are left out, so it may be off by a few powers of ten.", "at_100_C": {"easiest direction": {"r²SCAN": -5.7, "PBEsol": -6.7, "RPBE": -2.9, "spread": 3.8}, "perfect crystal": {"r²SCAN": -11.3, "PBEsol": -12.5, "RPBE": -7.9, "spread": 4.6}}, "at_400_C": {"easiest direction": {"r²SCAN": 2.8, "PBEsol": 2.3, "RPBE": 4.4, "spread": 2.1}, "perfect crystal": {"r²SCAN": -0.3, "PBEsol": -0.9, "RPBE": 1.6, "spread": 2.5}}}}, "structures": {"of": "Mg in place of Cu, with one Cu vacancy, at the boundary, relaxed in r²SCAN", "cell_A": [[5.0567, -8.3857, 0.0], [5.0567, 8.3857, 0.0], [0.0, 0.0, 24.0057]], "boundary_at_z_A": 12.0, "symbols": "Cu Cu Cu Cu Cu Cu Cu Cu Cu Cu Cu Cu Cu Cu Cu Cu Cu Cu Cu Cu Cu Cu Cu Cu Cu Cu Cu Cu Cu Cu Cu Cu Cu Cu Cu Cu Cu Cu Cu Cu Cu Cu Cu Cu Cu Cu Cu Cu Cu Cu Cu Cu Cu Cu Cu Cu Cu Cu Cu Cu Cu Cu Cu Cu Cu Cu Cu Cu Cu Cu Cu Cu Cu Cu Cu Cu Cu Cu Cu Cu Cu Cu Cu Cu Cu Cu Cu Cu Cu Cu Cu Cu Cu Cu Cu Cu Cu Cu Cu Cu Cu Cu Cu Cu Cu Cu Cu Cu Cu Cu Cu Cu Cu Cu Cu Cu Cu Cu Cu Cu Cu Cu Cu Cu Cu Cu Cu Cu Cu Cu Cu Cu Cu Cu Cu Cu Cu Cu Cu Cu Cu Cu Cu Cu Cu Cu Cu Cu Cu Cu Cu Cu Cu Cu Cu Cu Cu Cu Cu Cu Cu Cu Cu Cu Cu Cu Cu Cu Cu Cu Cu Cu Cu Cu Mg", "lowest_form_A": [[3.16, 2.12, 0.0], [1.9, 0.2, 1.2], [1.9, 0.2, 22.81], [5.69, 2.12, 0.0], [4.42, 0.2, 1.2], [4.42, 0.2, 22.81], [6.95, 6.31, 0.0], [5.69, 4.39, 1.2], [5.69, 4.39, 22.81], [6.95, -2.08, 0.0], [5.69, -4.0, 1.2], [5.69, -4.0, 22.81], [8.22, 2.12, 0.0], [6.95, 0.2, 1.2], [6.95, 0.2, 22.81], [9.48, 6.31, 0.0], [8.22, 4.39, 1.2], [8.22, 4.39, 22.81], [9.48, -2.08, 0.0], [8.22, -4.0, 1.2], [8.22, -4.0, 22.81], [10.75, 2.12, 0.0], [9.48, 0.2, 1.2], [9.48, 0.2, 22.81], [1.9, 2.47, 2.21], [0.64, 0.57, 3.33], [3.16, 2.85, 4.39], [1.9, 0.95, 5.49], [1.91, 3.24, 6.56], [0.65, 1.34, 7.65], [3.16, 3.63, 8.73], [1.92, 1.76, 9.87], [0.57, 1.92, 12.0], [1.92, 1.76, 14.14], [3.16, 3.63, 15.28], [0.66, 1.34, 16.36], [1.91, 3.24, 17.45], [1.9, 0.95, 18.52], [3.16, 2.85, 19.62], [0.64, 0.57, 20.67], [1.9, 2.47, 21.8], [4.42, 2.47, 2.21], [3.16, 0.57, 3.33], [5.69, 2.85, 4.38], [4.43, 0.95, 5.48], [4.43, 3.23, 6.54], [3.16, 1.34, 7.65], [5.7, 3.61, 8.67], [4.43, 1.71, 9.78], [4.44, 3.95, 10.81], [3.27, 1.92, 12.0], [4.45, 3.96, 13.19], [4.43, 1.71, 14.23], [5.7, 3.61, 15.33], [3.17, 1.34, 16.36], [4.43, 3.23, 17.46], [4.43, 0.95, 18.52], [5.69, 2.85, 19.62], [3.16, 0.57, 20.67], [4.42, 2.47, 21.8], [5.69, 6.66, 2.21], [4.43, 4.76, 3.33], [6.96, 7.04, 4.38], [5.69, 5.14, 5.48], [5.7, 7.42, 6.54], [4.42, 5.52, 7.65], [6.97, 7.8, 8.68], [5.7, 5.88, 9.8], [5.72, 8.14, 10.8], [4.42, 6.23, 12.0], [5.72, 8.14, 13.21], [5.7, 5.88, 14.21], [6.97, 7.8, 15.33], [4.42, 5.52, 16.36], [5.7, 7.42, 17.47], [5.69, 5.14, 18.52], [6.96, 7.04, 19.63], [4.43, 4.76, 20.68], [5.69, 6.66, 21.8], [5.69, -1.72, 2.2], [4.43, -3.63, 3.33], [6.96, -1.34, 4.38], [5.7, -3.24, 5.48], [5.7, -0.96, 6.53], [4.45, -2.87, 7.65], [6.97, -0.59, 8.7], [5.73, -2.5, 9.85], [5.67, -0.15, 10.79], [4.47, -2.15, 12.0], [5.67, -0.15, 13.21], [5.73, -2.5, 14.16], [6.97, -0.59, 15.31], [4.45, -2.87, 16.36], [5.7, -0.96, 17.47], [5.7, -3.24, 18.53], [6.96, -1.34, 19.63], [4.43, -3.63, 20.68], [5.69, -1.72, 21.8], [6.96, 2.47, 2.21], [5.69, 0.57, 3.33], [8.23, 2.85, 4.38], [6.96, 0.94, 5.47], [6.96, 3.23, 6.53], [5.7, 1.32, 7.63], [8.24, 3.61, 8.68], [6.97, 1.72, 9.79], [6.97, 3.99, 10.8], [5.74, 2.08, 12.0], [6.98, 3.99, 13.2], [6.97, 1.72, 14.22], [8.24, 3.61, 15.33], [5.7, 1.32, 16.38], [6.96, 3.23, 17.47], [6.96, 0.94, 18.53], [8.22, 2.85, 19.62], [5.69, 0.57, 20.68], [6.95, 2.47, 21.8], [8.22, 6.66, 2.21], [6.96, 4.76, 3.34], [9.49, 7.04, 4.38], [8.23, 5.14, 5.48], [8.23, 7.42, 6.54], [6.97, 5.52, 7.63], [9.5, 7.79, 8.67], [8.24, 5.88, 9.8], [8.22, 8.14, 10.8], [6.98, 6.24, 12.0], [8.23, 8.14, 13.21], [8.24, 5.89, 14.21], [9.5, 7.8, 15.33], [6.97, 5.52, 16.37], [8.23, 7.42, 17.47], [8.23, 5.14, 18.52], [9.49, 7.04, 19.63], [6.96, 4.76, 20.67], [8.22, 6.66, 21.8], [8.22, -1.72, 2.2], [6.96, -3.62, 3.33], [9.49, -1.34, 4.38], [8.22, -3.25, 5.48], [8.22, -0.96, 6.53], [6.97, -2.86, 7.65], [9.5, -0.59, 8.67], [8.21, -2.5, 9.85], [8.28, -0.15, 10.79], [6.98, -1.81, 12.0], [8.28, -0.15, 13.21], [8.22, -2.51, 14.15], [9.5, -0.59, 15.33], [6.97, -2.86, 16.35], [8.22, -0.96, 17.47], [8.22, -3.24, 18.53], [9.49, -1.34, 19.63], [6.96, -3.62, 20.68], [8.22, -1.72, 21.8], [9.48, 2.47, 2.21], [8.22, 0.57, 3.33], [10.75, 2.85, 4.38], [9.49, 0.95, 5.48], [9.5, 3.23, 6.54], [8.23, 1.32, 7.63], [10.78, 3.62, 8.73], [9.51, 1.71, 9.78], [9.51, 3.96, 10.81], [8.22, 2.08, 12.0], [9.5, 3.96, 13.2], [9.52, 1.71, 14.23], [10.78, 3.63, 15.28], [8.23, 1.32, 16.38], [9.5, 3.23, 17.46], [9.49, 0.95, 18.52], [10.75, 2.85, 19.62], [8.22, 0.57, 20.68], [9.48, 2.47, 21.8], [1.92, 4.12, 12.0]], "top_of_the_easiest_route_A": [[3.16, 2.12, 0.0], [1.9, 0.2, 1.2], [1.9, 0.2, 22.81], [5.69, 2.12, 0.0], [4.42, 0.2, 1.2], [4.42, 0.2, 22.81], [6.95, 6.31, 0.0], [5.69, 4.39, 1.2], [5.69, 4.39, 22.81], [6.95, -2.08, 0.0], [5.69, -4.0, 1.2], [5.69, -4.0, 22.81], [8.22, 2.12, 0.0], [6.95, 0.2, 1.2], [6.95, 0.2, 22.81], [9.48, 6.31, 0.0], [8.22, 4.39, 1.2], [8.22, 4.39, 22.81], [9.48, -2.08, 0.0], [8.22, -4.0, 1.2], [8.22, -4.0, 22.81], [10.75, 2.12, 0.0], [9.48, 0.2, 1.2], [9.48, 0.2, 22.81], [1.9, 2.47, 2.2], [0.63, 0.57, 3.33], [3.16, 2.86, 4.37], [1.9, 0.96, 5.47], [1.9, 3.24, 6.52], [0.64, 1.34, 7.61], [3.2, 3.63, 8.64], [1.92, 1.67, 9.77], [0.66, 2.03, 12.03], [2.04, 3.95, 13.29], [1.94, 1.68, 14.24], [3.23, 3.6, 15.35], [0.66, 1.31, 16.39], [1.92, 3.22, 17.48], [1.92, 0.94, 18.54], [3.18, 2.84, 19.63], [0.64, 0.56, 20.68], [1.9, 2.47, 21.8], [4.42, 2.47, 2.2], [3.16, 0.57, 3.33], [5.69, 2.86, 4.37], [4.43, 0.96, 5.48], [4.44, 3.24, 6.52], [3.17, 1.35, 7.63], [5.67, 3.64, 8.7], [4.43, 1.82, 9.88], [4.56, 4.08, 11.82], [3.2, 1.96, 12.05], [4.46, 1.76, 14.18], [5.71, 3.61, 15.3], [3.19, 1.32, 16.37], [4.46, 3.23, 17.48], [4.44, 0.94, 18.53], [5.7, 2.84, 19.63], [3.17, 0.56, 20.68], [4.43, 2.47, 21.8], [5.69, 6.67, 2.2], [4.42, 4.77, 3.32], [6.96, 7.05, 4.37], [5.69, 5.15, 5.47], [5.69, 7.44, 6.52], [4.43, 5.55, 7.63], [6.96, 7.78, 8.67], [5.66, 5.87, 9.85], [5.72, 8.19, 10.8], [4.42, 6.44, 12.01], [5.74, 8.17, 13.22], [5.7, 5.86, 14.16], [6.98, 7.77, 15.34], [4.46, 5.52, 16.37], [5.71, 7.41, 17.48], [5.71, 5.13, 18.53], [6.97, 7.04, 19.64], [4.43, 4.76, 20.68], [5.69, 6.66, 21.8], [5.69, -1.72, 2.2], [4.42, -3.62, 3.33], [6.95, -1.34, 4.38], [5.69, -3.23, 5.48], [5.69, -0.95, 6.54], [4.42, -2.84, 7.63], [6.96, -0.56, 8.68], [5.68, -2.45, 9.78], [5.69, -0.2, 10.8], [4.46, -2.14, 12.0], [5.7, -0.21, 13.22], [5.74, -2.5, 14.2], [6.99, -0.6, 15.33], [4.45, -2.87, 16.37], [5.71, -0.97, 17.47], [5.71, -3.25, 18.52], [6.97, -1.35, 19.63], [4.43, -3.63, 20.67], [5.69, -1.72, 21.8], [6.95, 2.47, 2.2], [5.69, 0.57, 3.33], [8.22, 2.86, 4.37], [6.95, 0.96, 5.48], [6.95, 3.24, 6.53], [5.68, 1.36, 7.66], [8.21, 3.62, 8.67], [6.96, 1.73, 9.79], [6.9, 3.96, 10.81], [5.78, 1.97, 12.03], [6.95, 3.96, 13.19], [6.98, 1.71, 14.23], [8.25, 3.6, 15.31], [5.71, 1.33, 16.36], [6.98, 3.22, 17.47], [6.97, 0.94, 18.53], [8.23, 2.84, 19.63], [5.7, 0.56, 20.68], [6.96, 2.47, 21.8], [8.22, 6.66, 2.2], [6.95, 4.77, 3.32], [9.48, 7.05, 4.38], [8.22, 5.15, 5.48], [8.22, 7.44, 6.53], [6.94, 5.53, 7.63], [9.48, 7.84, 8.68], [8.2, 5.9, 9.8], [8.23, 8.16, 10.81], [6.96, 6.23, 12.0], [8.25, 8.14, 13.22], [8.25, 5.87, 14.19], [9.51, 7.79, 15.33], [6.97, 5.51, 16.36], [8.24, 7.41, 17.47], [8.23, 5.13, 18.52], [9.5, 7.03, 19.63], [6.96, 4.76, 20.68], [8.22, 6.66, 21.8], [8.21, -1.72, 2.2], [6.95, -3.62, 3.33], [9.48, -1.34, 4.37], [8.22, -3.23, 5.48], [8.22, -0.95, 6.53], [6.96, -2.85, 7.65], [9.5, -0.56, 8.68], [8.26, -2.43, 9.8], [8.22, -0.15, 10.8], [6.99, -2.05, 12.03], [8.24, -0.16, 13.22], [8.28, -2.5, 14.18], [9.52, -0.6, 15.33], [7.0, -2.88, 16.36], [8.24, -0.97, 17.48], [8.24, -3.25, 18.53], [9.49, -1.35, 19.64], [6.96, -3.63, 20.68], [8.22, -1.72, 21.8], [9.48, 2.47, 2.2], [8.21, 0.57, 3.33], [10.75, 2.86, 4.37], [9.48, 0.96, 5.47], [9.48, 3.24, 6.52], [8.23, 1.34, 7.63], [10.74, 3.62, 8.65], [9.51, 1.73, 9.8], [9.43, 3.99, 10.79], [8.26, 2.09, 12.01], [9.57, 3.97, 13.18], [9.52, 1.71, 14.22], [10.79, 3.6, 15.34], [8.25, 1.32, 16.38], [9.5, 3.22, 17.47], [9.5, 0.94, 18.54], [10.76, 2.84, 19.63], [8.22, 0.56, 20.68], [9.49, 2.47, 21.8], [1.98, 3.99, 10.86]]}, "run_times": ["search for forms and paths on the learned potential PET-MAD, 14 runs (107 to 176 atoms): 3 to 4,138 s each on 8 vCPUs (AMD EPYC, Intel Xeon).", "search for forms and paths on the learned potential PET-MAD, 2 runs (175 to 177 atoms): 1,234 to 3,879 s each on 16 vCPUs (AMD EPYC).", "force constants on the learned potential PET-MAD, from which DFT's optimiser starts, 15 runs (175 to 176 atoms): 51 to 292 s each on 8 vCPUs (AMD EPYC, Intel Xeon).", "r²SCAN relaxations of forms, paths and saddles in the DFT code, 16 runs (175 to 176 atoms): 10 to 80 s each on one H100.", "r²SCAN single point, with a search for lower electronic states, in the DFT code, 20 runs (107 to 176 atoms): 37 to 64 s each on one H100.", "PBEsol stresses of the perfect crystal, for its lattice, in the DFT code (1 atoms): 4 s on 16 vCPUs (AMD EPYC).", "PBEsol single point, with a search for lower electronic states, in the DFT code, 6 runs (175 to 176 atoms): 27 to 36 s each on one H100.", "RPBE stresses of the perfect crystal, for its lattice, in the DFT code (1 atoms): 5 s on 16 vCPUs (AMD EPYC).", "RPBE single point, with a search for lower electronic states, in the DFT code, 6 runs (175 to 176 atoms): 28 to 35 s each on one H100.", "r²SCAN single point, with a search for lower electronic states, in the DFT code, 2 runs (108 to 176 atoms): 371 to 789 s each on 16 vCPUs (AMD EPYC).", "PBEsol single point, with a search for lower electronic states, in the DFT code (176 atoms): 521 s on 16 vCPUs (AMD EPYC).", "RPBE single point, with a search for lower electronic states, in the DFT code (176 atoms): 469 s on 16 vCPUs (AMD EPYC).", "r²SCAN relaxations of forms, paths and saddles in the DFT code, 5 runs (107 to 108 atoms): 139 to 314 s each on 8 vCPUs (AMD EPYC, AMD EPYC 9755, Intel Xeon).", "PBEsol single point, with a search for lower electronic states, in the DFT code, 4 runs (107 to 108 atoms): 311 to 747 s each on 8 vCPUs (AMD EPYC, AMD EPYC 9755).", "RPBE single point, with a search for lower electronic states, in the DFT code, 4 runs (107 to 108 atoms): 339 to 674 s each on 8 vCPUs (AMD EPYC, AMD EPYC 9755)."]}